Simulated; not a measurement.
{"material": "A monolayer of SnTe, of SnS's type, at −2% strain along x (with y held), with 180° walls", "method": "Plane-wave PAW DFT in VASP, with static nuclei and no spin or spin–orbit coupling, for a free-standing layer. The layer's type of structure is assumed, and it may never have been made in that form. Stripes of the two polarities, with two uncharged walls along the first lattice vector, are relaxed in r²SCAN+rVV10, each on its own uniform layer's lattice, at 400 eV and 8×1 k-points in the wider cell. The starts aren't shaken, so a wall may be at a minimum or at the top of its barrier to motion, and no reconstruction was searched for. The FFT grids are set by hand, so that compared runs share them, and VASP warns wherever one is under its accurate size.", "definitions": "The layer has two puckered planes, in a rectangular cell of 4 atoms. Its polar shift is the metals' along x (armchair), against the chalcogens that they face across the layer. A wall's energy is half the stripes' over the uniform layer's in the same cell, per length, and is negative if stripes are preferred. It's a lone wall's only where the stripes reach nearly the whole uniform shift. Its width is twice the uniform shift over the steepest gradient between rows, and so can't be much under their spacing.", "known_errors": ["These walls weren't checked against measurements. Their energy follows the depth of the polar well, which differs widely between the methods."], "doubts": ["Some of these results are doubtful; see the notes after them."], "walls that start on a row with an upper metal, in a period of 6 cells": {"the_stripes_vanish_in": ["r²SCAN+rVV10"]}, "walls that start on a row with an upper metal, in a period of 10 cells": {"the_stripes_vanish_in": ["r²SCAN+rVV10"]}, "walls that start between two rows, in a period of 6 cells": {"the_stripes_vanish_in": ["r²SCAN+rVV10"]}, "walls that start between two rows, in a period of 10 cells": {"the_stripes_vanish_in": ["r²SCAN+rVV10"]}, "notes_on_the_results": {"doubts": ["In r²SCAN+rVV10 even the wider stripes vanish as they relax, so no wall is given. Stripes that were wider still might survive.", "No result for PBEsol: The layer has no polar well, and so no wall.", "No result for LDA: The layer has no polar well, and so no wall."]}, "run_times": ["r²SCAN+rVV10 relaxation in VASP, 12 runs (4 to 40 atoms): 463 to 22,073 s each on 32 vCPUs (AMD EPYC, Intel Xeon).", "r²SCAN+rVV10 relaxation in VASP, 4 runs (4 atoms): 254 to 1,187 s each on 16 vCPUs (AMD EPYC).", "PBEsol relaxation in VASP, 3 runs (4 atoms): 37 to 445 s each on 8 vCPUs (AMD EPYC).", "LDA relaxation in VASP, 3 runs (4 atoms): 80 to 412 s each on 8 vCPUs (AMD EPYC)."]}